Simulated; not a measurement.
{"material": "I4/mmm SrO₂(001) on Fm-3m PbSe(100)", "family": "junctions of semiconductors and insulators", "design": {"substrate": "PbSe", "film": "SrO2", "fit": 1}, "method": "One abrupt interface between two stoichiometric slabs in vacuum, at 0 K, with the film strained to the substrate. Indices are on the axes of each space group's standard setting. Each crystal was relaxed beforehand in r²SCAN+rVV10 in VASP. The learned potential PET-MAD ranked its faces and endings, and with D3 chose the arrangement, and but for magnetic metals and some other magnets set the film's thinning and inner displacements and each slab's far face, which DFT holds as they are. r²SCAN+rVV10 in our DFT code (PAW, 480 eV, dipole correction) relaxed up to 6 Å on each side of the interface, and the same atoms of each slab alone, for up to three pairs of endings. The values are those of the pair with the highest work of separation less the cost of its two cuts, which is the potential's less what the bare slabs gain in DFT. Band edges are those of the unstrained bulk crystals in HSE06, plus any spin–orbit shift, lined up by the atoms' potentials in each slab's middle, and followed to the interface along any field there. The spin–orbit shifts of PbSe are HSE06's own, on that build. They're how far the whole zone's edges move, against the mean potential, when the coupling is turned on. The spin–orbit shifts of SrO₂ are from r²SCAN in VASP.", "check_against_measurements": {"summary": "The valence offsets were compared with published measurements on 103 pairs, whatever face was measured, and the conduction offsets on 40, many of them derived from measured gaps. They were 0.91 and 0.93 eV off (root mean square). Half of the valence offsets were within 0.38 eV, but 19 missed by over 1 eV, and the worst by 3.9 eV. Sorted afterwards, those with a face that is said to be made neutral by a partly filled plane, or with a warning of a field, did no better than predicting no change, and those with a gap of over 6 eV were about 1.2 eV off. The work and the dipole are unchecked. About a fifth of the library was added after this comparison: most of its magnets, ordered alloys and semimetals, every crystal of over 24 atoms, and those with Pr, Nd or a noble gas.", "properties": {"valence offset": {"bar": "missed, with a mean error in a change of 0.92 eV, against a bar of 0.35 and 1.76 for predicting no change", "least_change_taken_as_resolved": "0.95 eV"}, "conduction offset": {"bar": "missed, with a mean error in a change of 0.70 eV, against a bar of 0.35 and 1.42 for predicting no change", "least_change_taken_as_resolved": "0.95 eV"}}}, "known_limit": "Our DFT code often warns that a k-mesh, which is shifted off Γ, lacks the crystal's symmetry. For 107 bulk crystals with that warning, the HSE06 gaps were within 0.1 eV of VASP's. Its effect on the slabs is untested.", "warnings": ["Nothing tests how far the two crystals would react in time, or whether this interface could be grown. Other faces, endings or oxygen contents can give very different values."], "caution": "Some of these results are doubtful; see the notes after them.", "substrate": {"formula": "PbSe", "space_group": "Fm-3m", "lattice_lengths_A": [6.145, 6.145, 6.145], "face": "(100)", "cells_in_the_ending": 1, "outer_planes_before_relaxing": "PbSe, PbSe at 3.1 Å", "on_the_relaxed_bare_face": "each element's outermost atom lies at a depth of 0.0 Å for Se and 0.1 Å for Pb", "hse06_gap_eV": 0.15, "r2scan_rvv10_gap_without_spin_orbit_coupling_eV": 0.57, "spin_orbit_coupling_included": true, "bare_ionisation_energy_eV": 4.53, "bare_electron_affinity_eV": 4.37}, "film": {"formula": "SrO2", "space_group": "I4/mmm", "lattice_lengths_A": [3.532, 3.532, 6.64], "face": "(001)", "cells_in_the_ending": 1, "outer_planes_before_relaxing": "O, Sr at 0.7 Å, O at 1.5 Å", "on_the_relaxed_bare_face": "each element's outermost atom lies at a depth of 0.0 Å for O and 0.8 Å for Sr", "note": "The lattice lengths are the unstrained crystal's, and the bare levels the strained film's.", "hse06_gap_eV": 4.7, "r2scan_rvv10_gap_without_spin_orbit_coupling_eV": 3.46, "spin_orbit_coupling_included": true, "bare_ionisation_energy_eV": 5.91, "bare_electron_affinity_eV": 1.21}, "fit": "8 cells of SrO₂(001) on 5 of PbSe(100), with [1-10] along [01-3], in 94.4 Å² and 224 atoms; the film is strained by −2.7% and −2.7% in the plane and +1.9% along its normal", "values": {"valence_offset_eV": -1.65, "conduction_offset_eV": 2.9, "work_of_separation_J_per_m2": 0.42, "shortest_distance_across_A": 2.81, "interface_dipole_eV": -0.27, "alignment": "straddling (type I), with the lower conduction edge in PbSe and the higher valence edge in PbSe"}, "standard_errors": {}, "definitions": {"valence_offset_eV": "The film's valence edge less the substrate's.", "conduction_offset_eV": "The film's conduction edge less the substrate's.", "work_of_separation_J_per_m2": "The energy to part the interface into two relaxed slabs, with the film still strained.", "shortest_distance_across_A": "The shortest distance between an atom of the substrate and one of the film.", "interface_dipole_eV": "How far joining raises the film's levels against the substrate's, from where a common vacuum level puts them."}, "search": ["the learned potential PET-MAD, with D3's dispersion, relaxed 32 placings, and has a work of separation of 0.47 J/m² for this one", "PbSe ends, before relaxing and in one cell of its face, in PbSe, PbSe at 3.1 Å", "SrO₂ ends, before relaxing and in one cell of its face, in O, Sr at 0.7 Å, O at 1.5 Å"], "other_endings": [], "bonding": "shortest distance across 2.81 Å (O–Pb, the film's atom first); contacts within 1.17 times their covalent radii and 0.7 Å of both atoms' shortest: Sr–Se 2.1 per nm² at 3.48 Å, Sr–Pb 2.1 per nm² at 3.82 Å", "structure": {"cell_A": [[4.345, 8.69, 0.0], [-8.69, 4.345, 0.0], [0.0, 0.0, 56.0]], "symbols": "Pb Se Pb Se Pb Se Pb Se Pb Se Pb Se Pb Se Pb Se Pb Se Pb Se Pb Se Pb Se Pb Se Pb Se Pb Se Pb Se Pb Se Pb Se Pb Se Pb Se Pb Se Pb Se Pb Se Pb Se Pb Se Pb Se Pb Se Pb Se Pb Se Pb Se Pb Se Pb Se Pb Se Pb Se Pb Se Pb Se Pb Se Pb Se Pb Se Pb Se O Sr O O Sr O O Sr O O Sr O O Sr O O Sr O O Sr O O Sr O O Sr O O Sr O O Sr O O Sr O O Sr O O Sr O O Sr O O Sr O O Sr O O Sr O O Sr O O Sr O O Sr O O Sr O O Sr O O Sr O O Sr O O Sr O O Sr O O Sr O O Sr O O Sr O O Sr O O Sr O O Sr O O Sr O O Sr O O Sr O O Sr O O Sr O O Sr O O Sr O O Sr O O Sr O O Sr O O Sr O O Sr O O Sr O O Sr O O Sr O", "substrate_atoms": 80, "positions_from_the_learned_potential_A": [[-2.18, 6.52, 6.69], [-4.35, 4.34, 6.67], [-4.35, 4.34, 9.56], [-2.18, 6.51, 9.57], [-2.17, 6.52, 12.77], [-4.35, 4.35, 12.77], [-4.35, 4.35, 15.85], [-2.17, 6.52, 15.85], [-2.17, 6.52, 18.92], [-4.35, 4.35, 18.92], [-4.35, 4.35, 21.99], [-2.17, 6.52, 21.99], [-2.17, 6.5, 25.19], [-4.35, 4.34, 25.21], [-4.33, 4.3, 28.12], [-2.16, 6.49, 28.09], [-2.18, 10.86, 6.69], [-4.35, 8.68, 6.67], [-4.35, 8.69, 9.56], [-2.18, 10.86, 9.57], [-2.17, 10.86, 12.77], [-4.35, 8.69, 12.77], [-4.35, 8.69, 15.85], [-2.17, 10.86, 15.85], [-2.17, 10.86, 18.92], [-4.35, 8.69, 18.92], [-4.35, 8.69, 21.99], [-2.17, 10.86, 21.99], [-2.19, 10.85, 25.21], [-4.35, 8.69, 25.19], [-4.36, 8.69, 28.13], [-2.19, 10.85, 28.07], [-6.52, 6.52, 6.69], [-4.35, 13.03, 6.67], [4.34, 8.69, 9.56], [-6.52, 6.51, 9.57], [-6.52, 6.52, 12.77], [0.0, 0.0, 12.77], [0.0, 0.0, 15.85], [-6.52, 6.52, 15.85], [-6.52, 6.52, 18.92], [0.0, 0.0, 18.92], [0.0, 0.0, 21.99], [-6.52, 6.52, 21.99], [-6.51, 6.53, 25.21], [4.34, 8.69, 25.21], [-0.06, 0.05, 28.12], [-6.49, 6.53, 28.07], [2.17, 6.52, 6.69], [-0.0, 4.34, 6.67], [-0.0, 4.34, 9.56], [2.17, 6.51, 9.57], [2.17, 6.52, 12.77], [0.0, 4.35, 12.77], [0.0, 4.35, 15.85], [2.17, 6.52, 15.85], [2.17, 6.52, 18.92], [0.0, 4.35, 18.92], [0.0, 4.35, 21.99], [2.17, 6.52, 21.99], [2.16, 6.53, 25.19], [0.0, 4.35, 25.15], [0.04, 4.37, 28.1], [2.17, 6.54, 28.09], [-2.18, 2.17, 6.69], [-0.0, 8.68, 6.67], [-0.0, 8.69, 9.56], [-2.18, 2.17, 9.57], [-2.17, 2.17, 12.77], [0.0, 8.69, 12.77], [0.0, 8.69, 15.85], [-2.17, 2.17, 15.85], [-2.17, 2.17, 18.92], [0.0, 8.69, 18.92], [0.0, 8.69, 21.99], [-2.17, 2.17, 21.99], [-2.18, 2.17, 25.19], [-0.01, 8.69, 25.15], [-0.07, 8.67, 28.1], [-2.17, 2.17, 28.07], [-1.63, 5.97, 49.33], [-3.81, 7.06, 48.54], [-1.63, 5.97, 47.82], [-3.81, 7.07, 45.93], [-5.98, 8.15, 45.17], [-3.81, 7.07, 44.43], [-5.98, 8.15, 42.55], [-3.81, 7.07, 41.8], [-5.98, 8.15, 41.05], [-3.81, 7.07, 39.17], [-5.98, 8.15, 38.42], [-3.81, 7.07, 37.67], [-5.98, 8.15, 35.79], [-3.8, 7.07, 35.07], [-5.99, 8.16, 34.29], [-3.8, 7.1, 32.38], [-6.01, 8.12, 31.72], [-3.84, 7.09, 30.86], [0.54, 10.32, 49.33], [-1.63, 11.41, 48.54], [0.54, 10.32, 47.82], [-1.64, 11.42, 45.93], [-3.81, 12.5, 45.17], [-1.63, 11.41, 44.43], [-3.81, 12.5, 42.55], [-1.63, 11.41, 41.8], [-3.81, 12.5, 41.05], [-1.63, 11.41, 39.17], [-3.81, 12.5, 38.42], [-1.63, 11.41, 37.67], [-3.81, 12.5, 35.79], [-1.63, 11.41, 35.08], [-3.81, 12.49, 34.3], [-1.59, 11.41, 32.47], [-3.78, 12.46, 31.81], [-1.61, 11.43, 30.96], [-0.55, 2.71, 49.33], [-2.72, 3.8, 48.54], [-0.55, 2.71, 47.82], [-2.72, 3.81, 45.93], [-4.89, 4.9, 45.17], [-2.72, 3.81, 44.43], [-4.89, 4.89, 42.55], [-2.72, 3.81, 41.8], [-4.89, 4.89, 41.05], [-2.72, 3.81, 39.17], [-4.89, 4.89, 38.42], [-2.72, 3.81, 37.67], [-4.89, 4.89, 35.79], [-2.72, 3.81, 35.07], [-4.89, 4.9, 34.3], [-2.72, 3.86, 32.38], [-4.91, 4.91, 31.81], [-2.76, 3.81, 30.86], [-5.98, 8.15, 49.33], [0.54, 4.89, 48.54], [-5.98, 8.15, 47.82], [0.54, 4.9, 45.93], [-1.64, 5.98, 45.17], [0.54, 4.89, 44.43], [-1.63, 5.98, 42.55], [0.54, 4.89, 41.8], [-1.63, 5.98, 41.05], [0.54, 4.89, 39.17], [-1.63, 5.98, 38.42], [0.54, 4.89, 37.67], [-1.63, 5.98, 35.79], [0.53, 4.9, 35.06], [-1.64, 5.99, 34.28], [0.5, 4.9, 32.29], [-1.66, 6.0, 31.56], [0.52, 4.84, 30.76], [1.62, 7.06, 49.33], [-0.55, 8.15, 48.54], [1.63, 7.06, 47.82], [-0.55, 8.16, 45.93], [-2.72, 9.24, 45.17], [-0.55, 8.15, 44.43], [-2.72, 9.24, 42.55], [-0.55, 8.15, 41.8], [-2.72, 9.24, 41.05], [-0.55, 8.15, 39.17], [-2.72, 9.24, 38.42], [-0.55, 8.15, 37.67], [-2.72, 9.24, 35.79], [-0.54, 8.15, 35.06], [-2.72, 9.24, 34.29], [-0.5, 8.14, 32.29], [-2.69, 9.25, 31.72], [-0.53, 8.19, 30.77], [-3.81, 12.49, 49.33], [2.71, 9.23, 48.54], [-3.81, 12.49, 47.82], [2.71, 9.24, 45.93], [0.54, 10.33, 45.17], [2.71, 9.24, 44.43], [0.54, 10.33, 42.55], [2.71, 9.24, 41.8], [0.54, 10.33, 41.05], [2.71, 9.24, 39.17], [0.54, 10.33, 38.42], [2.71, 9.24, 37.67], [0.54, 10.33, 35.79], [2.71, 9.23, 35.07], [0.54, 10.33, 34.29], [2.71, 9.18, 32.38], [0.57, 10.34, 31.72], [2.75, 9.22, 30.86], [-4.89, 4.89, 49.33], [-7.06, 5.97, 48.54], [-4.89, 4.89, 47.82], [-7.07, 5.98, 45.93], [-0.55, 2.72, 45.17], [-7.06, 5.98, 44.43], [-0.55, 2.72, 42.55], [-7.06, 5.98, 41.8], [-0.55, 2.72, 41.05], [-7.07, 5.98, 39.17], [-0.55, 2.72, 38.42], [-7.06, 5.98, 37.67], [-0.55, 2.72, 35.79], [-7.07, 5.99, 35.08], [-0.56, 2.73, 34.29], [-7.11, 5.97, 32.47], [-0.58, 2.69, 31.72], [-7.09, 5.94, 30.96], [-2.72, 9.23, 49.33], [-4.89, 10.32, 48.54], [-2.72, 9.23, 47.82], [-4.9, 10.33, 45.93], [1.62, 7.07, 45.17], [-4.89, 10.33, 44.43], [1.63, 7.07, 42.55], [-4.89, 10.33, 41.8], [1.63, 7.07, 41.05], [-4.89, 10.33, 39.17], [1.63, 7.07, 38.42], [-4.89, 10.33, 37.67], [1.63, 7.07, 35.79], [-4.9, 10.32, 35.07], [1.62, 7.06, 34.28], [-4.89, 10.28, 32.38], [1.65, 7.03, 31.55], [-4.86, 10.29, 30.86]], "relaxed_positions_A": [[-2.18, 6.52, 6.69], [-4.35, 4.34, 6.67], [-4.35, 4.34, 9.56], [-2.18, 6.51, 9.57], [-2.17, 6.52, 12.77], [-4.35, 4.35, 12.77], [-4.35, 4.35, 15.85], [-2.17, 6.52, 15.85], [-2.17, 6.52, 18.92], [-4.35, 4.35, 18.92], [-4.35, 4.35, 21.99], [-2.17, 6.52, 21.99], [-2.17, 6.51, 25.14], [-4.34, 4.34, 25.17], [-4.33, 4.31, 28.07], [-2.16, 6.49, 28.11], [-2.18, 10.86, 6.69], [-4.35, 8.68, 6.67], [-4.35, 8.69, 9.56], [-2.18, 10.86, 9.57], [-2.17, 10.86, 12.77], [-4.35, 8.69, 12.77], [-4.35, 8.69, 15.85], [-2.17, 10.86, 15.85], [-2.17, 10.86, 18.92], [-4.35, 8.69, 18.92], [-4.35, 8.69, 21.99], [-2.17, 10.86, 21.99], [-2.18, 10.86, 25.16], [-4.35, 8.69, 25.15], [-4.35, 8.69, 28.08], [-2.19, 10.85, 28.08], [-6.52, 6.52, 6.69], [-4.35, 13.03, 6.67], [4.34, 8.69, 9.56], [-6.52, 6.51, 9.57], [-6.52, 6.52, 12.77], [0.0, 0.0, 12.77], [0.0, 0.0, 15.85], [-6.52, 6.52, 15.85], [-6.52, 6.52, 18.92], [0.0, 0.0, 18.92], [0.0, 0.0, 21.99], [-6.52, 6.52, 21.99], [-6.51, 6.53, 25.16], [4.34, 8.69, 25.17], [-0.04, 0.04, 28.07], [-6.5, 6.54, 28.08], [2.17, 6.52, 6.69], [-0.0, 4.34, 6.67], [-0.0, 4.34, 9.56], [2.17, 6.51, 9.57], [2.17, 6.52, 12.77], [0.0, 4.35, 12.77], [0.0, 4.35, 15.85], [2.17, 6.52, 15.85], [2.17, 6.52, 18.92], [0.0, 4.35, 18.92], [0.0, 4.35, 21.99], [2.17, 6.52, 21.99], [2.16, 6.53, 25.14], [0.0, 4.35, 25.12], [0.04, 4.37, 28.06], [2.17, 6.55, 28.11], [-2.18, 2.17, 6.69], [-0.0, 8.68, 6.67], [-0.0, 8.69, 9.56], [-2.18, 2.17, 9.57], [-2.17, 2.17, 12.77], [0.0, 8.69, 12.77], [0.0, 8.69, 15.85], [-2.17, 2.17, 15.85], [-2.17, 2.17, 18.92], [0.0, 8.69, 18.92], [0.0, 8.69, 21.99], [-2.17, 2.17, 21.99], [-2.18, 2.17, 25.16], [-0.0, 8.69, 25.12], [-0.06, 8.67, 28.06], [-2.17, 2.17, 28.1], [-1.63, 5.97, 49.32], [-3.81, 7.06, 48.52], [-1.63, 5.97, 47.81], [-3.81, 7.07, 45.91], [-5.98, 8.15, 45.16], [-3.81, 7.07, 44.42], [-5.98, 8.15, 42.54], [-3.81, 7.07, 41.79], [-5.98, 8.15, 41.04], [-3.81, 7.06, 39.16], [-5.98, 8.15, 38.41], [-3.81, 7.07, 37.66], [-5.98, 8.15, 35.78], [-3.8, 7.07, 35.03], [-5.99, 8.15, 34.29], [-3.8, 7.1, 32.39], [-6.01, 8.13, 31.69], [-3.84, 7.09, 30.89], [0.54, 10.32, 49.32], [-1.63, 11.4, 48.52], [0.54, 10.32, 47.81], [-1.64, 11.41, 45.91], [-3.81, 12.5, 45.16], [-1.63, 11.41, 44.42], [-3.81, 12.5, 42.54], [-1.63, 11.41, 41.79], [-3.81, 12.5, 41.04], [-1.63, 11.41, 39.16], [-3.81, 12.5, 38.41], [-1.63, 11.41, 37.66], [-3.81, 12.5, 35.78], [-1.63, 11.41, 35.04], [-3.81, 12.49, 34.29], [-1.59, 11.41, 32.48], [-3.79, 12.47, 31.79], [-1.61, 11.43, 30.97], [-0.55, 2.71, 49.32], [-2.72, 3.8, 48.52], [-0.55, 2.71, 47.81], [-2.72, 3.81, 45.91], [-4.89, 4.89, 45.16], [-2.72, 3.81, 44.42], [-4.89, 4.89, 42.54], [-2.72, 3.81, 41.79], [-4.89, 4.89, 41.04], [-2.72, 3.81, 39.16], [-4.89, 4.89, 38.41], [-2.72, 3.81, 37.66], [-4.89, 4.89, 35.78], [-2.72, 3.81, 35.03], [-4.89, 4.9, 34.29], [-2.72, 3.86, 32.4], [-4.91, 4.92, 31.79], [-2.75, 3.81, 30.89], [-5.98, 8.14, 49.32], [0.54, 4.89, 48.52], [-5.98, 8.14, 47.81], [0.53, 4.9, 45.91], [-1.64, 5.98, 45.16], [0.54, 4.89, 44.42], [-1.63, 5.98, 42.54], [0.54, 4.89, 41.79], [-1.63, 5.98, 41.04], [0.54, 4.89, 39.16], [-1.63, 5.98, 38.41], [0.54, 4.89, 37.66], [-1.63, 5.98, 35.78], [0.53, 4.9, 35.02], [-1.63, 5.98, 34.28], [0.5, 4.91, 32.31], [-1.66, 6.0, 31.52], [0.52, 4.84, 30.8], [1.62, 7.06, 49.32], [-0.55, 8.14, 48.52], [1.63, 7.06, 47.81], [-0.55, 8.15, 45.91], [-2.72, 9.24, 45.16], [-0.55, 8.15, 44.42], [-2.72, 9.24, 42.54], [-0.55, 8.15, 41.79], [-2.72, 9.24, 41.04], [-0.55, 8.15, 39.16], [-2.72, 9.24, 38.41], [-0.55, 8.15, 37.66], [-2.72, 9.24, 35.78], [-0.54, 8.14, 35.02], [-2.71, 9.24, 34.28], [-0.5, 8.14, 32.31], [-2.69, 9.26, 31.69], [-0.53, 8.2, 30.8], [-3.81, 12.49, 49.32], [2.71, 9.23, 48.52], [-3.81, 12.49, 47.81], [2.71, 9.24, 45.91], [0.54, 10.32, 45.16], [2.71, 9.24, 44.42], [0.54, 10.32, 42.54], [2.71, 9.24, 41.79], [0.54, 10.32, 41.04], [2.71, 9.24, 39.16], [0.54, 10.32, 38.41], [2.71, 9.24, 37.66], [0.54, 10.32, 35.78], [2.71, 9.23, 35.03], [0.55, 10.32, 34.29], [2.71, 9.18, 32.4], [0.57, 10.34, 31.7], [2.74, 9.23, 30.89], [-4.89, 4.88, 49.32], [-7.06, 5.97, 48.52], [-4.89, 4.89, 47.81], [-7.07, 5.98, 45.91], [-0.55, 2.72, 45.16], [-7.07, 5.98, 44.42], [-0.55, 2.72, 42.54], [-7.06, 5.98, 41.79], [-0.55, 2.72, 41.04], [-7.07, 5.98, 39.16], [-0.55, 2.72, 38.41], [-7.07, 5.98, 37.66], [-0.55, 2.72, 35.78], [-7.07, 5.98, 35.04], [-0.56, 2.72, 34.29], [-7.11, 5.97, 32.48], [-0.57, 2.7, 31.7], [-7.09, 5.95, 30.97], [-2.72, 9.23, 49.32], [-4.89, 10.32, 48.52], [-2.72, 9.23, 47.81], [-4.9, 10.33, 45.91], [1.62, 7.07, 45.16], [-4.89, 10.32, 44.42], [1.62, 7.06, 42.54], [-4.89, 10.32, 41.79], [1.63, 7.07, 41.04], [-4.89, 10.32, 39.16], [1.63, 7.07, 38.41], [-4.89, 10.32, 37.66], [1.62, 7.06, 35.78], [-4.9, 10.32, 35.03], [1.62, 7.06, 34.28], [-4.89, 10.28, 32.39], [1.65, 7.04, 31.51], [-4.86, 10.3, 30.88]], "largest_force_eV_per_A": 0.021}, "notes_on_the_results": {"warnings": ["Spin–orbit coupling may close or invert PbSe's gap, so its edges may be out by a few tenths of an eV.", "In the slab of SrO₂, the elements' potentials have shifted from the bulk's by amounts that differ by 0.38 eV, and their mean places its edges.", "The comparison with measurements had no search of the whole zone, and took every spin–orbit shift from r²SCAN, so it doesn't test how the edges of PbSe are found here."]}, "run_times": ["structure search with the learned potential PET-MAD and D3 (224 atoms): 435 s on 16 vCPUs (AMD EPYC).", "r²SCAN+rVV10 potentials and edges of a bulk crystal in our DFT code, 2 runs (2 to 3 atoms): 4 to 7 s each on 16 vCPUs (AMD EPYC, Intel Xeon).", "HSE06 band edges of a bulk crystal in our DFT code, 2 runs (2 to 3 atoms): 6 to 8 s each on 16 vCPUs (AMD EPYC, Intel Xeon).", "r²SCAN+rVV10 relaxation of a slab in our DFT code, 3 runs (80 to 224 atoms): 41 to 1,714 s each on 16 vCPUs (AMD EPYC, Intel Xeon).", "r²SCAN+rVV10 single point of a slab in our DFT code, 3 runs (80 to 224 atoms): 24 to 318 s each on 16 vCPUs (AMD EPYC, Intel Xeon).", "HSE06 band edges of PbSe, at listed points and over the zone, in our DFT code (2 atoms): 9 s on 16 vCPUs (Intel Xeon).", "HSE06 band edges of PbSe over the zone, without and with spin–orbit coupling, each started from r²SCAN, in our DFT code (2 atoms): 41 s on 16 vCPUs (Intel Xeon).", "HSE06 band edges of SrO₂, at listed points and over the zone, in our DFT code (3 atoms): 11 s on 16 vCPUs (Intel Xeon)."]}